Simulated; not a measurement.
{"formula": "Fr2NaInBr6", "space_group": "Fm-3m", "property": "orbital make-up of the electronic states", "method": {"name": "r²SCAN+rVV10, with Löwdin's projections of the states", "program": "our DFT code", "known_error": "In our tests on 61 crystals, our DFT code and VASP agreed within 0.05 eV on a centre and 1 point on a share nine times in ten, but another choice of orbitals often changes a share by 10 to 60% of itself, and typically moves a centre by 0.1 eV, or by 0.3 for an early metal's d and 0.7 for a metal's p."}, "notes": ["Our DFT code projects the states on free atoms' orbitals, made orthogonal by Löwdin's method, and our own script averages over energy, so counts and shares are approximate.", "A shell's centre is the mean energy of the middle 80% of its filled states, over all its element's atoms, and its marks are the means around their 10% and 90% points. Its count includes its share of the bonds, so a formally empty shell has one too.", "Energies are from the valence-band top, and states are counted down to −17 eV. A shell may have gaps between its marks, so its centre is a mean and needn't be a level. Weight in a distant band can pull a mark far out, and the centre too.", "The shares of the highest filled and the lowest empty state are means over any states that are degenerate with them. Those within 0.3 eV can differ, since a flatter band nearby can outweigh that state.", "The rest of the states lies in shells that aren't named, such as most elements' outer s, or in no orbital, as between the atoms. Most metals' empty p shells aren't projected on, so their neighbours' counts and shares take in part of that weight.", "These states are calculated without spin–orbit coupling, which would split Br 4p and In 5p.", "The remaining notes are on the crystal's structure and ground state.", "Nearly all the compounds of Fr from which the hull is built are copies of like elements' compounds, so a missing competing phase is likelier than usual.", "The gap of a halide in r²SCAN+rVV10 is typically 25 to 35% too narrow, by our tests.", "With spin–orbit coupling a gap in r²SCAN+rVV10 is usually too narrow, so it needn't be nearer the real one than the gap without."], "structure": {"cell": {"a": 11.105}, "sites": [["Fr", "8c", 0.25, 0.25, 0.25], ["Na", "4a", 0, 0, 0], ["In", "4b", 0.5, 0.5, 0.5], ["Br", "24e", 0.2588, 0, 0]], "relaxed_in": "r²SCAN+rVV10", "starting_structure": "a guess, made by putting other elements into another crystal's structure, with its cell estimated from like compounds, by learned potentials and a fit to DFT's volumes"}, "values": {"filled_shells": {"In 5s": {"electrons_per_atom": 0.9, "centre_eV": -5.69, "lower_mark_eV": -13.8, "upper_mark_eV": -4.7}, "In 5p": {"electrons_per_atom": 1.5, "centre_eV": null, "lower_mark_eV": null, "upper_mark_eV": -2.3}, "Br 4p": {"electrons_per_atom": 5.6, "centre_eV": -1.09, "lower_mark_eV": -2.9, "upper_mark_eV": -0.3}}, "shares_within_0.3_eV_of_the_valence_band_top_percent": {"Br 4p": 99, "the rest": 1}, "shares_within_0.3_eV_of_the_conduction_band_bottom_percent": {"In 5s": 46, "Br 4p": 27, "the rest": 27}, "shares_of_the_highest_filled_state_percent": {"Br 4p": 100}, "shares_of_the_lowest_empty_state_percent": {"In 5s": 46, "Br 4p": 23, "the rest": 32}}, "ground_state": {"method": "r²SCAN+rVV10", "program": "our DFT code", "energy_above_hull_meV_per_atom": 0, "magnetic_order": "none"}, "notes_on_the_results": {"notes": ["Part of In 5p lies far down, among the s bands, which pull its lower mark down to −13.5 eV, and can pull its centre too, which comes out at −6.34 eV, so neither is given as a value."]}, "run_times": {"this_property": ["Our DFT code, r²SCAN+rVV10 single point with density of states (10 atoms, 4×4×4 k-mesh, 9×9×9 k-mesh for the density of states): 17 s on 16 vCPUs (Intel Xeon)."]}}